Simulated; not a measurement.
{"subject": "Diffusion of Ru in place of Al, with one Al vacancy, along the Σ5 (310)[001] symmetric tilt boundary of Al3Sc (L12)", "series": ["Vacancies, alone or with a guest, diffusing along the Σ5 (310)[001] symmetric tilt boundary of Al3Sc (L12), in which the moving element changes", "Diffusion of Ru in place of Al, with one Al vacancy, along grain boundaries of Al3Sc (L12), in which the boundary changes"], "method": "Plane-wave PAW r²SCAN, at a cutoff of 450 eV, with no spin–orbit coupling, zero-point energy, tunnelling or entropy. The periodic cell has 176 sites and one defect, 8.2 Å from its images. Its size is fixed, as are the atoms at its second boundary, 14.6 Å away. The perfect crystal's cell has 108 sites, and meshes that are about as dense. A learned potential proposed the defect's forms and the hops between them, some of several atoms at once, within about 4.5 Å of the boundary. An optimiser of ours then relaxed on r²SCAN's forces the forms that might be lowest, and the forms and saddles of the lowest routes, aiming at 0.03 eV/Å, on 4 k-points and with a Gaussian smearing of 0.25 eV. Those runs had no spin. It passed by those of the host's hops that the potential, corrected by the case's DFT results, put about 0.3 eV or more under their route's top. Hops in which atoms pass from site to site in a ring round the cell, or that take an antisite about half its width from the rest of the defect, were left out. Each relaxed hop was traced from end to end, in steps that move no atom by more than about 1 Å, so a short one may have no points but its ends and its top. No frequencies were calculated. Each energy is a single point on 19 k-points, with a search for lower electronic states, extrapolated from a smearing of 0.15 eV. There the program solves a few k-points and interpolates to the rest, and the search's trials take a coarser mesh. The other methods are such single points on r²SCAN's deciding structures, on 19 k-points, scaled to their own volume of Al3Sc: PBEsol (360 eV, lengths × 0.9961) and RPBE (360 eV, lengths × 1.0128). Lengths, charges and moments are r²SCAN's. A route is a chain of hops that carries Ru on without end, at least partly along the named direction, and its migration barrier is its highest point over that defect's lowest form. A guest and its vacancy or extra atom travel together, within about half the cell's width, so routes on which they part are left out. Of the host's atoms only Al was sent from site to site, so forms and routes with antisites weren't sought, though any that turned up count. They could raise or lower the barrier. Each migration barrier counts from the lowest state in its own cell, so where the boundary binds the mover it can have a higher one than the crystal and still carry more.", "known_errors": "In random cases without a gap, a second search, twice as hard and on another potential, changed the easiest direction's value by 0.03 eV on average (2% of the mean value), and by over 0.1 eV in 4 of 32, and the other direction's by 0.02 eV on average (1% of the mean value), and by over 0.1 eV in 3 of 32. In tests, mostly of metals' grain boundaries, a new search in a cell of about twice the area changed the easiest direction's value by 0.15 eV on average (8% of the mean value), and by over 0.1 eV in 7 of 12, and the other direction's by 0.13 eV on average (6% of the mean value), and by over 0.1 eV in 3 of 11. One ordered boundary or interface at 0 K isn't a real one, which is more disordered and has many routes. ", "lab_check": "Too few measurements could be compared to pass or fail our migration barriers in conducting compounds. The mean error of r²SCAN was 1.56 eV for 3 loosely measured activation energies of guests in films of TiN (205% of their size, with all of ours too high). Such measurements disagree widely, and a film may have open gaps between its grains.", "clean_boundary": {"method": "r²SCAN", "crystal": "L12", "sigma": 5, "disorientation_deg": 36.87, "energy_J_m2": 0.948, "excess_volume_A": 0.36, "work_of_separation_J_m2": 2.34, "roomiest_hole_radius_A": 2.33, "roomiest_hole_radius_in_the_bulk_A": 2.04, "repeat_in_coincidence_cells": 1, "found_by": "A search of 14,203 trials on interatomic potentials, ranked by the learned PET-MAD, varied the grains' slide, the boundary's number of atoms and its repeat, at the crystal's composition. r²SCAN relaxed the lowest candidates, and this is the lowest of those that ended soundly, or the simplest that ties with it."}, "in_the_perfect_crystal": [{"defect": "Ru in place of Al, with one Al vacancy", "searched": {"PET-MAD": {"starts": 30, "forms": 10, "paths": 30}, "r²SCAN": {"forms": 10, "paths": 1, "further_tops_looked_at": 1}}, "forms": [{"form": "A", "Ru": {"neighbours_A": {"Al": [2.73, 2.73, 2.77, 2.77, 2.77, 2.77, 2.81, 2.81], "Sc": [2.85, 2.85, 2.99, 2.99]}, "next_atom_beyond_those_A": 4.08, "Voronoi_volume_A3": 15.8, "from_the_nearest_Al_site_A": 0.09, "Bader_charge_e": -2.48}, "emptiest_Al_site_before_it_was_emptied": {"neighbours_A": {"Sc": [2.89, 2.89, 2.89, 2.89], "Al": [2.89, 2.89, 2.89, 2.89, 2.89, 2.89, 2.89, 2.89]}, "next_atom_beyond_those_A": 4.09, "Voronoi_volume_A3": 17.1}, "nearest_atom_to_that_site_now_A": 2.86, "Ru_to_that_A": 4.0, "over_the_lowest_form_eV": {"r²SCAN": 0.0}}, {"form": "B", "Ru": {"neighbours_A": {"Al": [2.75, 2.75, 2.76, 2.76, 2.76, 2.76, 2.77, 2.77], "Sc": [2.92, 2.92, 2.94, 2.94]}, "next_atom_beyond_those_A": 4.08, "Voronoi_volume_A3": 15.7, "from_the_nearest_Al_site_A": 0.01, "Bader_charge_e": -2.47}, "emptiest_Al_site_before_it_was_emptied": {"neighbours_A": {"Sc": [2.89, 2.89, 2.89, 2.89], "Al": [2.89, 2.89, 2.89, 2.89, 2.89, 2.89, 2.89, 2.89]}, "next_atom_beyond_those_A": 4.09, "Voronoi_volume_A3": 17.1}, "nearest_atom_to_that_site_now_A": 2.86, "Ru_to_that_A": 7.64, "over_the_lowest_form_eV": {"r²SCAN": 0.03}}, {"form": "C", "Ru": {"neighbours_A": {"Al": [2.76, 2.76, 2.76, 2.76, 2.76, 2.76, 2.76, 2.76], "Sc": [2.92, 2.93, 2.93, 2.93]}, "next_atom_beyond_those_A": 4.09, "Voronoi_volume_A3": 15.7, "from_the_nearest_Al_site_A": 0.0, "Bader_charge_e": -2.5}, "emptiest_Al_site_before_it_was_emptied": {"neighbours_A": {"Sc": [2.89, 2.89, 2.89, 2.89], "Al": [2.89, 2.89, 2.89, 2.89, 2.89, 2.89, 2.89, 2.89]}, "next_atom_beyond_those_A": 4.09, "Voronoi_volume_A3": 17.1}, "nearest_atom_to_that_site_now_A": 2.84, "Ru_to_that_A": 5.78, "over_the_lowest_form_eV": {"r²SCAN": 0.04}}, {"form": "D", "Ru": {"neighbours_A": {"Al": [2.67, 2.73, 2.73, 2.74, 2.74, 2.78, 2.78], "Sc": [2.87, 2.87, 2.92, 2.92]}, "next_atom_beyond_those_A": 4.01, "Voronoi_volume_A3": 16.4, "from_the_nearest_Al_site_A": 0.11, "Bader_charge_e": -2.47}, "emptiest_Al_site_before_it_was_emptied": {"neighbours_A": {"Sc": [2.89, 2.89, 2.89, 2.89], "Al": [2.89, 2.89, 2.89, 2.89, 2.89, 2.89, 2.89, 2.89]}, "next_atom_beyond_those_A": 4.09, "Voronoi_volume_A3": 17.1}, "nearest_atom_to_that_site_now_A": 2.73, "Ru_to_that_A": 3.0, "over_the_lowest_form_eV": {"r²SCAN": 0.5}}, {"form": "E", "Ru": {"neighbours_A": {"Al": [2.38, 2.39, 2.42, 2.42]}, "next_atom_beyond_those_A": 3.05, "Voronoi_volume_A3": 19.7, "from_the_nearest_Al_site_A": 1.76, "Bader_charge_e": -3.21}, "emptiest_Al_site_before_it_was_emptied": {"neighbours_A": {"Sc": [2.89, 2.89, 2.89, 2.89], "Al": [2.89, 2.89, 2.89, 2.89, 2.89, 2.89, 2.89, 2.89]}, "next_atom_beyond_those_A": 4.09, "Voronoi_volume_A3": 17.1}, "nearest_atom_to_that_site_now_A": 1.78, "Ru_to_that_A": 1.78, "over_the_lowest_form_eV": {"r²SCAN": 1.85}}], "main_hops": [{"hop": 1, "between_forms": ["D", "E"], "atoms_that_move_A": [["Ru", 1.86]], "Ru_at_the_top": {"neighbours_A": {"Al": [2.45, 2.45, 2.51, 2.77], "Sc": [2.84, 2.85]}, "next_atom_beyond_those_A": 3.23, "Voronoi_volume_A3": 19.7, "Bader_charge_e": -2.6}, "top_over_its_two_ends_eV": {"r²SCAN": [1.53, 0.17]}, "top_over_the_lowest_form_eV": {"r²SCAN": 2.03}}], "lowest_route_in_any_direction": {"hops_in_a_repeat": 8, "repeat_A": 4.09, "highest_hop": 1, "migration_barrier_eV": {"r²SCAN": 2.03, "PBEsol": 2.0, "RPBE": 1.83}}}], "at_the_boundary": [{"defect": "Ru in place of Al, with one Al vacancy", "searched": {"PET-MAD": {"starts": 292, "forms": 300, "paths": 760}, "r²SCAN": {"forms": 26, "paths": 16, "further_tops_looked_at": 5}}, "forms": [{"form": "A", "Ru": {"height_A": 1.12, "neighbours_A": {"Al": [2.47, 2.57, 2.57, 2.59, 2.65, 2.66, 2.67, 2.72], "Sc": [3.12, 3.13]}, "next_atom_beyond_those_A": 3.66, "Voronoi_volume_A3": 15.1, "from_the_nearest_Al_site_A": 0.27}, "emptiest_Al_site_before_it_was_emptied": {"height_A": 0.86, "neighbours_A": {"Al": [2.65, 2.7, 2.72, 2.72, 2.72, 2.76, 2.82, 2.82], "Sc": [3.01, 3.01]}, "next_atom_beyond_those_A": 3.91, "Voronoi_volume_A3": 16.8}, "nearest_atom_to_that_site_now_A": 2.56, "Ru_to_that_A": 4.09, "over_the_lowest_form_eV": {"r²SCAN": 0.0}}, {"form": "B", "Ru": {"height_A": 1.93, "neighbours_A": {"Al": [2.56, 2.58, 2.72, 2.72, 2.77, 2.78, 2.78, 2.78], "Sc": [2.89, 2.96, 3.17, 3.18]}, "next_atom_beyond_those_A": 4.03, "Voronoi_volume_A3": 15.6, "from_the_nearest_Al_site_A": 0.09}, "emptiest_Al_site_before_it_was_emptied": {"height_A": 0.86, "neighbours_A": {"Al": [2.65, 2.7, 2.72, 2.72, 2.72, 2.76, 2.82, 2.82], "Sc": [3.01, 3.01]}, "next_atom_beyond_those_A": 3.91, "Voronoi_volume_A3": 16.8}, "nearest_atom_to_that_site_now_A": 2.54, "Ru_to_that_A": 4.9, "over_the_lowest_form_eV": {"r²SCAN": 1.35}}, {"form": "C", "Ru": {"height_A": 1.53, "neighbours_A": {"Al": [2.46, 2.46, 2.49, 2.58, 2.62, 2.64, 2.64], "Sc": [2.6]}, "next_atom_beyond_those_A": 3.23, "Voronoi_volume_A3": 14.1, "from_the_nearest_Al_site_A": 1.47}, "emptiest_Al_site_before_it_was_emptied": {"height_A": 0.86, "neighbours_A": {"Al": [2.65, 2.7, 2.72, 2.72, 2.72, 2.76, 2.82, 2.82], "Sc": [3.01, 3.01]}, "next_atom_beyond_those_A": 3.91, "Voronoi_volume_A3": 16.8}, "nearest_atom_to_that_site_now_A": 2.45, "Ru_to_that_A": 3.74, "host_atoms_well_off_their_sites": 1, "over_the_lowest_form_eV": {"r²SCAN": 1.79}}, {"form": "D", "Ru": {"height_A": 1.95, "neighbours_A": {"Al": [2.53, 2.56, 2.65, 2.65, 2.77, 2.78, 2.92, 2.92], "Sc": [2.84, 2.96, 3.19, 3.21]}, "next_atom_beyond_those_A": 3.99, "Voronoi_volume_A3": 15.6, "from_the_nearest_Al_site_A": 0.12}, "emptiest_Al_site_before_it_was_emptied": {"height_A": 0.38, "neighbours_A": {"Al": [2.65, 2.65, 2.65, 2.73, 2.76, 3.15], "Sc": [2.85, 2.85, 2.96, 2.96]}, "next_atom_beyond_those_A": 3.8, "Voronoi_volume_A3": 16.7}, "nearest_atom_to_that_site_now_A": 2.55, "Ru_to_that_A": 4.93, "over_the_lowest_form_eV": {"r²SCAN": 1.91}}, {"form": "E", "Ru": {"height_A": 1.99, "neighbours_A": {"Al": [2.51, 2.53, 2.58, 2.66, 2.72, 2.76, 2.88], "Sc": [2.8, 2.98, 3.06, 3.26]}, "next_atom_beyond_those_A": 3.91, "Voronoi_volume_A3": 15.7, "from_the_nearest_Al_site_A": 0.22}, "emptiest_Al_site_before_it_was_emptied": {"height_A": 1.2, "neighbours_A": {"Al": [2.65, 2.65, 2.91, 2.91, 2.91, 2.92, 2.92, 2.93], "Sc": [2.95, 2.95, 3.15, 3.42]}, "next_atom_beyond_those_A": 3.97, "Voronoi_volume_A3": 17.8}, "nearest_atom_to_that_site_now_A": 2.06, "Ru_to_that_A": 3.1, "over_the_lowest_form_eV": {"r²SCAN": 2.28}}, {"form": "F", "Ru": {"height_A": 2.13, "neighbours_A": {"Al": [2.5, 2.5, 2.57, 2.81, 2.89], "Sc": [2.7, 2.7]}, "next_atom_beyond_those_A": 3.25, "Voronoi_volume_A3": 17.9, "from_the_nearest_Al_site_A": 0.98}, "emptiest_Al_site_before_it_was_emptied": {"height_A": 2.92, "neighbours_A": {"Al": [2.72, 2.72, 2.87, 2.87, 2.88, 2.9, 2.91, 2.91], "Sc": [2.91, 2.91, 3.05, 3.05]}, "next_atom_beyond_those_A": 3.95, "Voronoi_volume_A3": 17.1}, "nearest_atom_to_that_site_now_A": 1.76, "Ru_to_that_A": 1.76, "over_the_lowest_form_eV": {"r²SCAN": 3.31}}, {"form": "G", "Ru": {"height_A": 1.81, "neighbours_A": {"Al": [2.44, 2.62, 2.66, 2.68, 2.88], "Sc": [2.72, 2.74, 2.9, 2.92]}, "next_atom_beyond_those_A": 3.94, "Voronoi_volume_A3": 16.9, "from_the_nearest_Al_site_A": 0.14}, "emptiest_Al_site_before_it_was_emptied": {"height_A": 3.56, "neighbours_A": {"Al": [2.71, 2.71, 2.87, 2.87, 2.88, 2.88, 2.95, 2.95], "Sc": [2.88, 2.92, 2.92, 3.04]}, "next_atom_beyond_those_A": 4.09, "Voronoi_volume_A3": 16.9}, "nearest_atom_to_that_site_now_A": 2.52, "Ru_to_that_A": 2.79, "over_the_lowest_form_eV": {"r²SCAN": 3.45}}], "main_hops": [{"hop": 1, "between_forms": ["C", "B"], "atoms_that_move_A": [["Al", 2.3], ["Ru", 2.16], ["Al", 1.32]], "Ru_at_the_top": {"height_A": 1.88, "neighbours_A": {"Al": [2.42, 2.45, 2.5, 2.57, 2.61, 2.64], "Sc": [2.64, 3.1, 3.12]}, "next_atom_beyond_those_A": 3.91, "Voronoi_volume_A3": 15.3}, "top_over_its_two_ends_eV": {"r²SCAN": [0.72, 1.15]}, "top_over_the_lowest_form_eV": {"r²SCAN": 2.5}}, {"hop": 2, "between_forms": ["E", "D"], "atoms_that_move_A": [["Al", 2.31]], "Al_at_the_top": {"height_A": 0.4, "neighbours_A": {"Al": [2.57, 2.58, 2.94, 3.04], "Sc": [2.87, 2.89, 3.02]}, "next_atom_beyond_those_A": 3.44, "Voronoi_volume_A3": 21.4}, "top_over_its_two_ends_eV": {"r²SCAN": [0.27, 0.64]}, "top_over_the_lowest_form_eV": {"r²SCAN": 2.55}}, {"hop": 3, "between_forms": ["one that isn't listed", "one that isn't listed"], "atoms_that_move_A": [["Ru", 2.85], ["Al", 2.56]], "Ru_at_the_top": {"height_A": 2.2, "neighbours_A": {"Al": [2.49, 2.52, 2.69, 2.74, 2.9], "Sc": [2.86, 2.92]}, "next_atom_beyond_those_A": 3.15, "Voronoi_volume_A3": 18.6}, "top_over_the_lowest_form_eV": {"r²SCAN": 3.72}}, {"hop": 4, "between_forms": ["one that isn't listed", "one that isn't listed"], "atoms_that_move_A": [["Ru", 3.34]], "Ru_at_the_top": {"height_A": 1.5, "neighbours_A": {"Sc": [2.44, 2.44], "Al": [2.5, 2.58, 2.71, 2.89, 2.89]}, "next_atom_beyond_those_A": 3.4, "Voronoi_volume_A3": 17.8}, "top_over_the_lowest_form_eV": {"r²SCAN": 3.8}}, {"hop": 5, "between_forms": ["F", "G"], "atoms_that_move_A": [["Al", 2.67], ["Ru", 1.1]], "Ru_at_the_top": {"height_A": 1.72, "neighbours_A": {"Al": [2.42, 2.43, 2.63, 2.65, 2.71], "Sc": [2.64, 2.7, 2.85]}, "next_atom_beyond_those_A": 3.26, "Voronoi_volume_A3": 15.7}, "top_over_its_two_ends_eV": {"r²SCAN": [0.5, 0.36]}, "top_over_the_lowest_form_eV": {"r²SCAN": 3.81}}], "lowest_route_along_[001]": {"hops_in_a_repeat": 10, "repeat_A": {"[001]": 4.09, "[1-30]": 0.0}, "highest_hop": 2, "migration_barrier_eV": {"r²SCAN": 2.55, "PBEsol": 2.45, "RPBE": 2.22}}, "lowest_route_along_[1-30]": {"hops_in_a_repeat": 31, "repeat_A": {"[001]": 0.0, "[1-30]": 12.92}, "highest_hop": 5, "migration_barrier_eV": {"r²SCAN": 3.81, "PBEsol": 3.61, "RPBE": 3.34}}}], "result": {"in the perfect crystal": {"migration_barrier_eV": {"r²SCAN": 2.03, "PBEsol": 2.0, "RPBE": 1.83}}, "along [001]": {"migration_barrier_eV": {"r²SCAN": 2.55, "PBEsol": 2.45, "RPBE": 2.22}}, "along [1-30]": {"migration_barrier_eV": {"r²SCAN": 3.81, "PBEsol": 3.61, "RPBE": 3.34}}, "segregation_energy_eV_negative_if_bound": {"r²SCAN": -2.69, "PBEsol": -2.56, "RPBE": -2.31}, "easiest_top_over_the_lowest_state_in_the_perfect_crystal_eV": {"r²SCAN": -0.14, "PBEsol": -0.11, "RPBE": -0.09}, "easiest_direction_less_the_perfect_crystal_eV": {"r²SCAN": 0.52, "PBEsol": 0.45, "RPBE": 0.39}, "agreement": "The methods agree on the sign. In r²SCAN, PBEsol and RPBE the migration barrier is higher along the boundary. They span 0.13 eV, or 25% of the largest.", "with_the_segregation_energy_counted": {"about": "That difference plus the segregation energy is the change in the activation energy of the flux that this defect carries, while it's dilute and in equilibrium with the perfect crystal. A strongly bound one soon fills its sites, and then gains less. Another defect may carry more.", "easiest_direction_less_the_perfect_crystal_eV": {"r²SCAN": -2.16, "PBEsol": -2.11, "RPBE": -1.92}, "agreement": "The methods agree on the sign. In r²SCAN, PBEsol and RPBE that flux has a lower activation energy along the boundary. They span 0.24 eV, or 11% of the largest."}, "log10_rates": {"about": "The common logarithm of (kT/h) exp(−E/kT), per second, with that migration barrier as E. The prefactor is assumed, and entropies and correlation are left out, so it may be off by a few powers of ten. It's for a defect that is already there.", "at_100_C": {"easiest direction": {"r²SCAN": -21.5, "PBEsol": -20.2, "RPBE": -17.1, "spread": 4.4}, "perfect crystal": {"r²SCAN": -14.5, "PBEsol": -14.1, "RPBE": -11.8, "spread": 2.7}}, "at_400_C": {"easiest direction": {"r²SCAN": -5.9, "PBEsol": -5.2, "RPBE": -3.5, "spread": 2.4}, "perfect crystal": {"r²SCAN": -2.1, "PBEsol": -1.8, "RPBE": -0.6, "spread": 1.5}}}}, "structures": {"of": "Ru in place of Al, with one Al vacancy, at the boundary, relaxed in r²SCAN", "cell_A": [[8.1732, 0.0, 0.0], [4.0866, 12.923, 0.0], [0.0, 0.0, 29.1493]], "boundary_at_z_A": 14.57, "symbols": "Sc Sc Sc Sc Sc Sc Al Al Al Al Al Al Al Al Al Al Al Al Al Al Al Al Al Al Sc Sc Sc Sc Sc Sc Sc Sc Sc Sc Sc Sc Sc Sc Sc Sc Sc Sc Sc Sc Sc Sc Sc Sc Sc Sc Sc Sc Sc Sc Sc Sc Sc Sc Sc Sc Sc Sc Al Al Al Al Al Al Al Al Al Al Al Al Al Al Al Al Al Al Al Al Al Al Al Al Al Al Al Al Al Al Al Al Al Al Al Al Al Al Al Al Al Al Al Al Al Al Al Al Al Al Al Al Al Al Al Al Al Al Al Al Al Al Al Al Al Al Al Al Al Al Al Al Al Al Al Al Al Al Al Al Al Al Al Al Al Al Al Al Al Al Al Al Al Al Al Al Al Al Al Al Al Al Al Al Al Al Al Al Al Al Al Al Ru", "lowest_form_A": [[3.06, 11.27, 1.95], [1.02, 10.69, 28.38], [1.02, 3.98, 28.72], [7.15, 11.27, 1.95], [5.11, 10.69, 28.38], [5.11, 3.98, 28.72], [3.06, 8.68, 0.65], [3.06, 2.18, 0.86], [1.02, 6.67, 1.2], [1.02, 0.28, 1.24], [3.06, 4.71, 1.86], [3.06, 8.88, 27.26], [3.06, 2.26, 27.37], [3.06, 12.73, 28.6], [3.06, 6.12, 28.77], [7.15, 8.68, 0.65], [7.15, 2.18, 0.86], [5.11, 6.67, 1.2], [5.11, 0.28, 1.24], [7.15, 4.71, 1.86], [7.15, 8.88, 27.26], [7.15, 2.26, 27.37], [7.15, 12.73, 28.6], [7.15, 6.12, 28.77], [3.06, 7.35, 3.22], [3.07, 3.51, 4.55], [3.07, 12.53, 5.81], [3.06, 8.64, 7.13], [3.06, 4.76, 8.44], [3.06, 0.86, 9.7], [3.05, 9.93, 10.95], [3.08, 5.99, 12.4], [3.06, 2.18, 13.83], [3.03, 8.98, 14.18], [1.02, 1.65, 16.49], [1.02, 5.62, 17.76], [1.02, 9.45, 19.08], [1.02, 0.41, 20.35], [1.02, 4.29, 21.65], [1.02, 8.15, 22.98], [1.02, 12.04, 24.24], [1.02, 2.97, 25.48], [1.02, 6.9, 26.94], [7.15, 7.35, 3.22], [7.15, 3.51, 4.55], [7.15, 12.53, 5.81], [7.15, 8.64, 7.13], [7.15, 4.76, 8.44], [7.15, 0.86, 9.7], [7.16, 9.93, 10.95], [7.14, 5.99, 12.4], [7.16, 2.18, 13.83], [7.18, 8.98, 14.18], [5.11, 1.67, 16.5], [5.11, 5.61, 17.77], [5.11, 9.45, 19.07], [5.11, 0.41, 20.35], [5.11, 4.3, 21.65], [5.11, 8.16, 22.98], [5.11, 12.04, 24.23], [5.11, 2.98, 25.48], [5.11, 6.9, 26.94], [1.02, 9.31, 2.44], [1.02, 2.92, 2.51], [3.07, 0.92, 3.26], [1.02, 11.9, 3.86], [1.02, 5.42, 3.86], [3.06, 9.94, 4.5], [1.02, 8.0, 5.16], [1.02, 1.55, 5.17], [3.06, 6.07, 5.83], [1.02, 10.58, 6.45], [1.02, 4.13, 6.49], [3.07, 2.18, 7.13], [1.02, 0.24, 7.76], [1.02, 6.7, 7.77], [3.06, 11.22, 8.4], [1.02, 9.27, 9.07], [1.02, 2.82, 9.1], [3.06, 7.34, 9.77], [1.02, 11.87, 10.37], [1.02, 5.44, 10.39], [3.07, 3.4, 11.04], [1.02, 1.45, 11.71], [1.02, 8.05, 11.81], [3.07, 12.43, 12.36], [1.02, 3.99, 12.7], [1.02, 10.64, 12.98], [1.02, 0.06, 14.12], [1.02, 6.78, 14.23], [1.02, 4.24, 15.23], [3.08, 6.3, 15.78], [3.04, 12.55, 15.8], [1.02, 8.33, 16.39], [3.06, 3.63, 17.0], [3.08, 10.09, 17.04], [1.02, 12.04, 17.85], [3.05, 1.04, 18.4], [3.07, 7.56, 18.35], [1.02, 3.0, 19.03], [3.06, 4.94, 19.69], [3.08, 11.39, 19.7], [1.02, 6.88, 20.36], [3.07, 2.35, 20.98], [3.06, 8.8, 21.02], [1.02, 10.74, 21.67], [3.06, 12.67, 22.29], [3.06, 6.23, 22.3], [1.02, 1.7, 22.92], [3.06, 3.65, 23.6], [3.06, 10.09, 23.63], [1.02, 5.58, 24.3], [3.07, 1.04, 24.87], [3.07, 7.47, 24.93], [1.02, 9.49, 25.58], [3.07, 11.41, 26.22], [3.06, 4.87, 26.33], [1.02, 0.45, 26.89], [5.11, 9.31, 2.44], [5.11, 2.92, 2.51], [7.15, 0.92, 3.27], [5.11, 11.9, 3.86], [5.11, 5.42, 3.86], [7.15, 9.94, 4.5], [5.11, 8.0, 5.16], [5.11, 1.55, 5.17], [7.15, 6.07, 5.83], [5.11, 10.58, 6.46], [5.11, 4.13, 6.49], [7.15, 2.18, 7.13], [5.11, 0.24, 7.76], [5.11, 6.7, 7.76], [7.15, 11.22, 8.4], [5.11, 9.27, 9.07], [5.11, 2.82, 9.1], [7.15, 7.34, 9.77], [5.11, 11.86, 10.36], [5.11, 5.43, 10.39], [7.15, 3.4, 11.04], [5.11, 1.45, 11.7], [5.11, 8.05, 11.79], [7.14, 12.42, 12.36], [5.11, 3.98, 12.7], [5.11, 10.62, 12.87], [5.11, 0.08, 14.14], [5.11, 6.87, 14.22], [5.11, 4.28, 15.22], [7.14, 6.3, 15.79], [7.18, 12.55, 15.8], [5.11, 8.36, 16.39], [7.15, 3.63, 17.0], [7.14, 10.09, 17.04], [5.11, 11.97, 17.69], [7.16, 1.04, 18.4], [7.15, 7.56, 18.35], [5.11, 3.01, 19.04], [7.16, 4.94, 19.69], [7.14, 11.38, 19.7], [5.11, 6.88, 20.36], [7.15, 2.35, 20.98], [7.16, 8.8, 21.02], [5.11, 10.74, 21.65], [7.15, 12.67, 22.29], [7.15, 6.23, 22.3], [5.11, 1.7, 22.92], [7.15, 3.65, 23.6], [7.15, 10.09, 23.63], [5.11, 5.58, 24.3], [7.15, 1.04, 24.87], [7.15, 7.47, 24.93], [5.11, 9.49, 25.58], [7.15, 11.41, 26.22], [7.15, 4.87, 26.33], [5.11, 0.45, 26.89], [1.02, 10.83, 15.69]], "top_of_the_easiest_route_A": [[3.06, 11.27, 1.95], [1.02, 10.69, 28.38], [1.02, 3.98, 28.72], [7.15, 11.27, 1.95], [5.11, 10.69, 28.38], [5.11, 3.98, 28.72], [3.06, 8.68, 0.65], [3.06, 2.18, 0.86], [1.02, 6.67, 1.2], [1.02, 0.28, 1.24], [3.06, 4.71, 1.86], [3.06, 8.88, 27.26], [3.06, 2.26, 27.37], [3.06, 12.73, 28.6], [3.06, 6.12, 28.77], [7.15, 8.68, 0.65], [7.15, 2.18, 0.86], [5.11, 6.67, 1.2], [5.11, 0.28, 1.24], [7.15, 4.71, 1.86], [7.15, 8.88, 27.26], [7.15, 2.26, 27.37], [7.15, 12.73, 28.6], [7.15, 6.12, 28.77], [3.06, 7.35, 3.22], [3.06, 3.5, 4.55], [3.06, 12.52, 5.8], [3.06, 8.62, 7.13], [3.06, 4.76, 8.44], [3.06, 0.85, 9.68], [3.06, 9.9, 10.94], [3.04, 6.0, 12.37], [3.06, 2.15, 13.81], [3.09, 8.96, 14.18], [1.03, 1.65, 16.51], [1.03, 5.62, 17.67], [1.02, 9.48, 19.13], [1.02, 0.41, 20.36], [1.03, 4.3, 21.66], [1.02, 8.16, 22.98], [1.02, 12.05, 24.24], [1.02, 2.98, 25.48], [1.02, 6.9, 26.93], [7.15, 7.35, 3.22], [7.15, 3.5, 4.55], [7.15, 12.52, 5.8], [7.15, 8.62, 7.13], [7.14, 4.75, 8.44], [7.15, 0.85, 9.69], [7.15, 9.9, 10.95], [7.14, 5.97, 12.58], [7.15, 2.16, 13.78], [7.22, 8.88, 14.22], [5.12, 1.64, 16.52], [5.13, 5.59, 17.73], [5.1, 9.45, 19.11], [5.11, 0.42, 20.36], [5.11, 4.31, 21.64], [5.11, 8.16, 22.97], [5.11, 12.05, 24.24], [5.11, 2.98, 25.48], [5.11, 6.9, 26.94], [1.02, 9.31, 2.44], [1.02, 2.91, 2.51], [3.06, 0.91, 3.26], [1.02, 11.89, 3.86], [1.02, 5.42, 3.86], [3.06, 9.93, 4.5], [1.02, 7.99, 5.16], [1.02, 1.54, 5.17], [3.06, 6.06, 5.83], [1.02, 10.57, 6.45], [1.02, 4.13, 6.49], [3.06, 2.18, 7.12], [1.02, 0.24, 7.75], [1.02, 6.69, 7.77], [3.06, 11.2, 8.39], [1.02, 9.24, 9.08], [1.01, 2.82, 9.09], [3.06, 7.32, 9.77], [1.02, 11.85, 10.32], [0.99, 5.44, 10.41], [3.06, 3.39, 11.02], [1.02, 1.46, 11.66], [1.01, 7.99, 11.88], [3.07, 12.42, 12.33], [1.03, 3.98, 12.68], [1.02, 10.63, 12.81], [1.03, 0.13, 14.05], [1.28, 6.79, 14.64], [0.9, 4.19, 15.19], [1.02, 10.66, 15.48], [3.07, 12.6, 15.83], [3.09, 3.66, 16.89], [3.01, 9.98, 17.07], [1.02, 12.05, 17.85], [3.07, 1.07, 18.42], [3.0, 7.55, 18.23], [1.05, 3.02, 19.03], [3.06, 4.97, 19.63], [3.07, 11.39, 19.72], [1.03, 6.87, 20.35], [3.07, 2.37, 20.99], [3.06, 8.79, 21.01], [1.02, 10.75, 21.68], [3.07, 12.69, 22.3], [3.06, 6.23, 22.29], [1.02, 1.71, 22.93], [3.07, 3.66, 23.6], [3.07, 10.1, 23.63], [1.02, 5.58, 24.3], [3.07, 1.04, 24.87], [3.07, 7.47, 24.92], [1.02, 9.49, 25.58], [3.07, 11.41, 26.22], [3.07, 4.87, 26.33], [1.02, 0.45, 26.89], [5.11, 9.31, 2.44], [5.11, 2.91, 2.51], [7.15, 0.91, 3.26], [5.11, 11.89, 3.86], [5.11, 5.42, 3.86], [7.15, 9.93, 4.5], [5.11, 7.99, 5.16], [5.11, 1.54, 5.17], [7.15, 6.06, 5.83], [5.11, 10.57, 6.45], [5.11, 4.13, 6.49], [7.15, 2.17, 7.12], [5.11, 0.23, 7.75], [5.11, 6.69, 7.77], [7.15, 11.2, 8.39], [5.11, 9.24, 9.08], [5.11, 2.81, 9.09], [7.14, 7.3, 9.81], [5.11, 11.85, 10.32], [5.12, 5.43, 10.42], [7.14, 3.41, 11.03], [5.1, 1.47, 11.66], [5.11, 7.99, 11.84], [7.15, 12.44, 12.33], [5.07, 3.98, 12.71], [5.12, 10.62, 12.82], [5.11, 0.12, 14.06], [4.18, 6.4, 14.98], [5.33, 4.12, 15.22], [5.12, 10.69, 15.48], [7.12, 6.36, 15.74], [7.16, 12.61, 15.84], [5.13, 8.25, 16.5], [7.18, 3.61, 17.07], [7.18, 9.99, 17.09], [5.12, 12.03, 17.84], [7.16, 1.05, 18.43], [7.2, 7.55, 18.31], [5.1, 3.01, 19.04], [7.17, 4.96, 19.67], [7.15, 11.4, 19.72], [5.11, 6.88, 20.33], [7.16, 2.37, 20.98], [7.15, 8.8, 21.02], [5.11, 10.75, 21.67], [7.16, 12.69, 22.3], [7.16, 6.22, 22.29], [5.11, 1.71, 22.93], [7.15, 3.66, 23.6], [7.15, 10.1, 23.63], [5.11, 5.58, 24.3], [7.15, 1.04, 24.87], [7.15, 7.47, 24.92], [5.11, 9.49, 25.58], [7.15, 11.41, 26.22], [7.15, 4.87, 26.33], [5.11, 0.46, 26.89], [0.94, 8.39, 16.58]]}, "run_times": ["search for forms and paths on the learned potential PET-MAD (175 atoms): 9,016 s on 16 vCPUs (AMD EPYC).", "r²SCAN relaxations of forms, paths and saddles in the DFT code, 16 runs (175 atoms): 11 to 91 s each on one H100.", "force constants on the learned potential PET-MAD, from which DFT's optimiser starts, 14 runs (175 atoms): 55 to 344 s each on 8 vCPUs (AMD EPYC, Intel Xeon).", "search for forms and paths on the learned potential PET-MAD, 11 runs (107 to 175 atoms): 4 to 587 s each on 8 vCPUs (AMD EPYC, Intel Xeon).", "r²SCAN single point, with a search for lower electronic states, in the DFT code, 13 runs (175 to 176 atoms): 45 to 51 s each on one H100.", "PBEsol stresses of the perfect crystal, for its lattice, in the DFT code (4 atoms): 5 s on 16 vCPUs (AMD EPYC).", "PBEsol single point, with a search for lower electronic states, in the DFT code, 6 runs (175 to 176 atoms): 22 to 27 s each on one H100.", "RPBE stresses of the perfect crystal, for its lattice, in the DFT code (4 atoms): 5 s on 16 vCPUs (AMD EPYC).", "RPBE single point, with a search for lower electronic states, in the DFT code, 6 runs (175 to 176 atoms): 22 to 30 s each on one H100.", "r²SCAN relaxations of forms, paths and saddles in the DFT code, 7 runs (107 atoms): 130 to 430 s each on 8 vCPUs (AMD EPYC, AMD EPYC 9755).", "r²SCAN single point, with a search for lower electronic states, in the DFT code, 7 runs (107 to 108 atoms): 334 to 490 s each on 8 vCPUs (AMD EPYC 9755, Intel Xeon, Intel Xeon 6975P-C).", "PBEsol single point, with a search for lower electronic states, in the DFT code, 4 runs (107 to 108 atoms): 115 to 187 s each on 8 vCPUs (AMD EPYC, AMD EPYC 9755, Intel Xeon Platinum 8488C).", "RPBE single point, with a search for lower electronic states, in the DFT code, 4 runs (107 to 108 atoms): 105 to 154 s each on 8 vCPUs (AMD EPYC, AMD EPYC 9755)."]}